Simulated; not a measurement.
{"material": "Pmc2₁ AlInN₂(010) [wurtzite (10-10)] on R-3m Sr₃V₂O₈(0001)", "family": "junctions of semiconductors and insulators", "design": {"substrate": "Sr3V2O8", "film": "AlInN2", "fit": 1}, "method": "One abrupt interface between two stoichiometric slabs in vacuum, at 0 K, with the film strained to the substrate. Indices are on the axes of each space group's standard setting. Each crystal was relaxed beforehand in r²SCAN+rVV10 in VASP. The learned potential PET-MAD ranked its faces and endings, and with D3 chose the arrangement, and but for magnetic metals and some other magnets set the film's thinning and inner displacements and each slab's far face, which DFT holds as they are. r²SCAN+rVV10 in our DFT code (PAW, 480 eV, dipole correction) relaxed up to 6 Å on each side of the interface, and the same atoms of each slab alone, for up to three pairs of endings. The values are those of the pair with the highest work of separation less the cost of its two cuts, which is the potential's less what the bare slabs gain in DFT. Band edges are those of the unstrained bulk crystals in HSE06, plus any spin–orbit shift from r²SCAN in VASP, lined up by the atoms' potentials in each slab's middle, and followed to the interface along any field there.", "check_against_measurements": {"summary": "The valence offsets were compared with published measurements on 103 pairs, whatever face was measured, and the conduction offsets on 40, many of them derived from measured gaps. They were 0.91 and 0.93 eV off (root mean square). Half of the valence offsets were within 0.38 eV, but 19 missed by over 1 eV, and the worst by 3.9 eV. Sorted afterwards, those with a face that is said to be made neutral by a partly filled plane, or with a warning of a field, did no better than predicting no change, and those with a gap of over 6 eV were about 1.2 eV off. The work and the dipole are unchecked. About a fifth of the library was added after this comparison: most of its magnets, ordered alloys and semimetals, every crystal of over 24 atoms, and those with Pr, Nd or a noble gas.", "properties": {"valence offset": {"bar": "missed, with a mean error in a change of 0.92 eV, against a bar of 0.35 and 1.76 for predicting no change", "least_change_taken_as_resolved": "0.95 eV"}, "conduction offset": {"bar": "missed, with a mean error in a change of 0.70 eV, against a bar of 0.35 and 1.42 for predicting no change", "least_change_taken_as_resolved": "0.95 eV"}}}, "known_limit": "Our DFT code often warns that a k-mesh, which is shifted off Γ, lacks the crystal's symmetry. For 107 bulk crystals with that warning, the HSE06 gaps were within 0.1 eV of VASP's. Its effect on the slabs is untested.", "warnings": ["Under this face, AlInN₂'s ordered cell has planes with unlike shares of In and Al, where a random alloy's are alike. So its bare levels and the values belong to this ordering and ending, and needn't be the alloy's.", "AlInN₂ is a small ordered cell, which stands for a crystal whose mixed atoms are usually disordered. Its gap and band edges may differ from a random one's by a few tenths of an eV.", "Nothing tests how far the two crystals would react in time, or whether this interface could be grown. Other faces, endings or oxygen contents can give very different values."], "caution": "Some of these results are doubtful; see the notes after them.", "substrate": {"formula": "Sr3V2O8", "space_group": "R-3m", "lattice_lengths_A": [5.579, 5.579, 20.135], "face": "(0001)", "cells_in_the_ending": 1, "outer_planes_before_relaxing": "Sr, O₃ at 0.6 Å, V at 1.2 Å, SrO at 2.5 Å", "on_the_relaxed_bare_face": "each element's outermost atom lies at a depth of 0.0 Å for Sr, 0.3 Å for O and 1.0 Å for V", "hse06_gap_eV": 5.23, "r2scan_rvv10_gap_without_spin_orbit_coupling_eV": 4.06, "spin_orbit_coupling_included": true, "bare_ionisation_energy_eV": 5.34, "bare_electron_affinity_eV": 0.11}, "film": {"formula": "AlInN2", "space_group": "Pmc2_1", "lattice_lengths_A": [3.288, 5.762, 5.368], "face": "(010)", "cells_in_the_ending": 1, "outer_planes_before_relaxing": "InN, AlN at 1.0 Å, AlN at 2.7 Å", "on_the_relaxed_bare_face": "each element's outermost atom lies at a depth of 0.0 Å for N, 0.2 Å for In and 0.8 Å for Al", "note": "The lattice lengths are the unstrained crystal's, and the bare levels the strained film's.", "hse06_gap_eV": 2.51, "r2scan_rvv10_gap_without_spin_orbit_coupling_eV": 1.75, "spin_orbit_coupling_included": true, "bare_ionisation_energy_eV": 6.2, "bare_electron_affinity_eV": 3.69}, "fit": "3 cells of AlInN₂(010) on 2 of Sr₃V₂O₈(0001), with [001] along [1-210], in 53.9 Å² and 174 atoms; the film is strained by +3.9% and −2.0% in the plane and −0.3% along its normal", "values": {"valence_offset_eV": 2.38, "conduction_offset_eV": -0.34, "work_of_separation_J_per_m2": 1.19, "shortest_distance_across_A": 2.21, "interface_dipole_eV": 3.24, "alignment": "straddling (type I), with the lower conduction edge in AlInN₂ and the higher valence edge in AlInN₂"}, "standard_errors": {}, "definitions": {"valence_offset_eV": "The film's valence edge less the substrate's.", "conduction_offset_eV": "The film's conduction edge less the substrate's.", "work_of_separation_J_per_m2": "The energy to part the interface into two relaxed slabs, with the film still strained.", "shortest_distance_across_A": "The shortest distance between an atom of the substrate and one of the film.", "interface_dipole_eV": "How far joining raises the film's levels against the substrate's, from where a common vacuum level puts them."}, "search": ["the learned potential PET-MAD, with D3's dispersion, relaxed 32 placings, and has a work of separation of 1.16 J/m² for this one", "Sr₃V₂O₈ ends, before relaxing and in one cell of its face, in Sr, O₃ at 0.6 Å, V at 1.2 Å, SrO at 2.5 Å", "AlInN₂ ends, before relaxing and in one cell of its face, in InN, AlN at 1.0 Å, AlN at 2.7 Å", "AlInN₂'s indices are on its ordered cell's axes, and its (010) is the (10-10) face of its parent wurtzite"], "other_endings": [], "bonding": "shortest distance across 2.21 Å (In–O, the film's atom first); contacts within 1.17 times their covalent radii and 0.7 Å of both atoms' shortest: In–O 5.6 per nm² at 2.21–2.32 Å, N–Sr 5.6 per nm² at 2.44–3.07 Å, Al–Sr 1.9 per nm² at 3.08 Å", "structure": {"cell_A": [[5.579, 0.0, 0.0], [0.0, 9.663, 0.0], [0.0, 0.0, 56.0]], "symbols": "Sr O O O V O Sr O V O O O Sr Sr O O O V O Sr O V O O O Sr Sr O O O V O Sr O V O O O Sr Sr O O O V O Sr O V O O O Sr Sr O O O V O Sr O V O O O Sr Sr O O O V O Sr O V O O O Sr In N Al N N Al N In In N Al N N Al N In In N Al N N Al N In In N Al N N Al N In In N Al N N Al N In In N Al N N Al N In In N Al N N Al N In In N Al N N Al N In In N Al N N Al N In In N Al N N Al N In In N Al N N Al N In In N Al N N Al N In", "substrate_atoms": 78, "positions_from_the_learned_potential_A": [[5.48, 0.01, 7.25], [4.23, 2.18, 7.68], [1.51, 2.73, 7.88], [5.21, 4.95, 7.49], [2.74, 1.61, 8.26], [2.98, 4.67, 9.53], [5.41, 3.41, 9.66], [2.88, 1.29, 9.93], [2.78, 4.83, 11.21], [1.4, 3.99, 11.74], [4.16, 4.08, 11.87], [5.51, 1.63, 11.7], [2.79, 1.61, 12.34], [0.0, 3.22, 13.76], [1.4, 0.81, 14.36], [4.18, 0.81, 14.36], [2.79, 3.22, 14.36], [2.79, 4.83, 14.95], [5.58, 3.22, 16.17], [2.79, 1.61, 16.41], [2.79, 4.83, 16.65], [5.58, 3.22, 17.87], [4.18, 2.42, 18.46], [1.4, 2.42, 18.46], [2.79, 0.0, 18.46], [2.79, 4.83, 19.06], [2.79, 1.61, 20.48], [1.61, 3.77, 21.23], [4.39, 4.19, 20.95], [5.48, 1.64, 20.98], [0.03, 3.21, 21.63], [2.02, 1.26, 23.42], [5.37, 0.18, 23.08], [5.16, 3.08, 23.26], [2.47, 1.23, 25.06], [1.84, 9.57, 25.95], [4.14, 1.07, 25.09], [1.96, 2.71, 25.88], [4.95, 3.35, 25.68], [2.69, 4.84, 7.25], [1.45, 7.01, 7.68], [4.3, 7.56, 7.88], [2.42, 0.12, 7.49], [5.53, 6.44, 8.26], [0.19, 9.51, 9.53], [2.62, 8.25, 9.66], [0.1, 6.12, 9.93], [5.57, 0.0, 11.21], [4.19, 8.82, 11.74], [1.37, 8.91, 11.87], [2.72, 6.47, 11.7], [5.58, 6.44, 12.34], [2.79, 8.05, 13.76], [4.18, 5.64, 14.36], [1.39, 5.64, 14.36], [5.58, 8.05, 14.36], [5.58, 9.66, 14.95], [2.79, 8.05, 16.17], [5.58, 6.44, 16.41], [5.58, 9.66, 16.65], [2.79, 8.05, 17.87], [1.39, 7.25, 18.46], [4.18, 7.25, 18.46], [0.0, 4.83, 18.46], [5.58, 9.66, 19.06], [0.0, 6.44, 20.48], [3.99, 9.05, 21.1], [1.23, 8.71, 21.23], [2.94, 6.48, 20.99], [2.75, 8.04, 21.7], [0.74, 5.97, 22.85], [3.0, 4.95, 22.96], [3.01, 7.85, 23.36], [0.4, 6.37, 24.47], [4.5, 5.6, 24.84], [1.62, 5.87, 25.63], [0.08, 7.99, 24.64], [3.55, 7.75, 25.85], [3.97, 5.83, 48.55], [1.94, 5.83, 48.75], [1.41, 7.44, 47.97], [5.07, 7.44, 47.73], [2.31, 7.44, 46.21], [4.21, 7.44, 45.99], [4.8, 5.83, 45.17], [1.44, 5.83, 45.11], [4.21, 5.84, 43.09], [1.99, 5.83, 43.02], [1.43, 7.44, 42.15], [5.09, 7.45, 41.99], [2.3, 7.45, 40.47], [4.22, 7.44, 40.31], [4.79, 5.83, 39.44], [1.42, 5.84, 39.36], [4.21, 5.84, 37.35], [1.99, 5.83, 37.28], [1.43, 7.44, 36.4], [5.09, 7.45, 36.25], [2.3, 7.45, 34.72], [4.22, 7.44, 34.57], [4.79, 5.83, 33.69], [1.42, 5.84, 33.62], [4.21, 5.83, 31.63], [2.01, 5.85, 31.54], [1.42, 7.44, 30.66], [5.09, 7.43, 30.55], [2.26, 7.45, 28.9], [4.22, 7.42, 28.86], [4.73, 5.83, 27.95], [1.27, 5.82, 27.9], [3.97, 9.05, 48.55], [1.94, 9.05, 48.75], [1.41, 1.0, 47.97], [5.07, 1.0, 47.73], [2.31, 1.0, 46.21], [4.21, 1.0, 45.99], [4.8, 9.06, 45.17], [1.44, 9.05, 45.11], [4.21, 9.06, 43.09], [1.99, 9.05, 43.02], [1.43, 1.0, 42.15], [5.09, 1.01, 41.99], [2.3, 1.01, 40.47], [4.22, 1.0, 40.31], [4.79, 9.05, 39.44], [1.42, 9.06, 39.36], [4.21, 9.06, 37.35], [1.99, 9.05, 37.28], [1.43, 1.0, 36.4], [5.09, 1.01, 36.25], [2.3, 1.01, 34.72], [4.22, 1.0, 34.57], [4.79, 9.05, 33.69], [1.42, 9.06, 33.62], [4.21, 9.06, 31.61], [2.0, 9.04, 31.54], [1.43, 1.0, 30.7], [5.1, 0.99, 30.52], [2.31, 0.98, 29.01], [4.23, 0.98, 28.77], [4.7, 9.0, 27.97], [1.21, 9.1, 27.99], [3.97, 2.61, 48.55], [1.94, 2.61, 48.75], [1.41, 4.22, 47.97], [5.07, 4.22, 47.73], [2.31, 4.22, 46.21], [4.21, 4.22, 45.99], [4.8, 2.61, 45.17], [1.44, 2.61, 45.11], [4.21, 2.61, 43.09], [1.99, 2.61, 43.02], [1.43, 4.22, 42.15], [5.09, 4.23, 41.99], [2.3, 4.23, 40.47], [4.22, 4.22, 40.31], [4.79, 2.61, 39.44], [1.42, 2.62, 39.36], [4.21, 2.61, 37.35], [1.99, 2.61, 37.28], [1.43, 4.22, 36.4], [5.09, 4.23, 36.25], [2.3, 4.23, 34.72], [4.22, 4.22, 34.57], [4.79, 2.61, 33.69], [1.42, 2.62, 33.62], [4.22, 2.6, 31.6], [2.01, 2.62, 31.54], [1.43, 4.24, 30.69], [5.1, 4.23, 30.55], [2.3, 4.27, 28.98], [4.24, 4.24, 28.83], [4.83, 2.62, 28.03], [1.39, 2.6, 28.06]], "relaxed_positions_A": [[5.48, 0.01, 7.25], [4.23, 2.18, 7.68], [1.51, 2.73, 7.88], [5.21, 4.95, 7.49], [2.74, 1.61, 8.26], [2.98, 4.67, 9.53], [5.41, 3.41, 9.66], [2.88, 1.29, 9.93], [2.78, 4.83, 11.21], [1.4, 3.99, 11.74], [4.16, 4.08, 11.87], [5.51, 1.63, 11.7], [2.79, 1.61, 12.34], [0.0, 3.22, 13.76], [1.4, 0.81, 14.36], [4.18, 0.81, 14.36], [2.79, 3.22, 14.36], [2.79, 4.83, 14.95], [5.58, 3.22, 16.17], [2.79, 1.61, 16.41], [2.79, 4.83, 16.65], [5.58, 3.22, 17.87], [4.18, 2.42, 18.46], [1.4, 2.42, 18.46], [2.79, 0.0, 18.46], [2.79, 4.83, 19.06], [2.79, 1.61, 20.48], [1.6, 3.79, 21.17], [4.37, 4.17, 20.93], [5.49, 1.64, 20.96], [0.03, 3.22, 21.61], [2.07, 1.28, 23.34], [5.39, 0.21, 23.07], [5.2, 3.09, 23.24], [2.49, 1.25, 25.0], [1.84, 9.59, 25.88], [4.16, 1.1, 25.07], [1.99, 2.73, 25.82], [4.93, 3.39, 25.68], [2.69, 4.84, 7.25], [1.45, 7.01, 7.68], [4.3, 7.56, 7.88], [2.42, 0.12, 7.49], [5.53, 6.44, 8.26], [0.19, 9.51, 9.53], [2.62, 8.25, 9.66], [0.1, 6.12, 9.93], [5.57, 0.0, 11.21], [4.19, 8.82, 11.74], [1.37, 8.91, 11.87], [2.72, 6.47, 11.7], [5.58, 6.44, 12.34], [2.79, 8.05, 13.76], [4.18, 5.64, 14.36], [1.39, 5.64, 14.36], [5.58, 8.05, 14.36], [5.58, 9.66, 14.95], [2.79, 8.05, 16.17], [5.58, 6.44, 16.41], [5.58, 9.66, 16.65], [2.79, 8.05, 17.87], [1.39, 7.25, 18.46], [4.18, 7.25, 18.46], [0.0, 4.83, 18.46], [5.58, 9.66, 19.06], [0.0, 6.44, 20.48], [4.0, 9.05, 21.08], [1.24, 8.71, 21.19], [2.95, 6.48, 20.98], [2.75, 8.04, 21.68], [0.72, 5.96, 22.8], [2.98, 4.94, 22.95], [2.97, 7.86, 23.33], [0.38, 6.38, 24.42], [4.48, 5.62, 24.79], [1.6, 5.87, 25.58], [0.05, 8.0, 24.6], [3.54, 7.75, 25.84], [4.0, 5.82, 48.52], [1.97, 5.81, 48.72], [1.44, 7.42, 47.94], [5.1, 7.43, 47.7], [2.34, 7.43, 46.18], [4.24, 7.43, 45.96], [4.83, 5.82, 45.14], [1.47, 5.82, 45.08], [4.24, 5.82, 43.06], [2.02, 5.81, 42.99], [1.46, 7.43, 42.11], [5.12, 7.43, 41.96], [2.33, 7.44, 40.43], [4.25, 7.43, 40.28], [4.81, 5.81, 39.4], [1.45, 5.82, 39.33], [4.24, 5.82, 37.32], [2.02, 5.81, 37.24], [1.46, 7.43, 36.37], [5.12, 7.43, 36.21], [2.33, 7.44, 34.69], [4.25, 7.43, 34.53], [4.81, 5.81, 33.66], [1.45, 5.82, 33.59], [4.23, 5.81, 31.59], [2.03, 5.84, 31.5], [1.45, 7.43, 30.61], [5.12, 7.42, 30.5], [2.28, 7.44, 28.84], [4.25, 7.4, 28.81], [4.74, 5.81, 27.89], [1.28, 5.8, 27.88], [4.0, 9.04, 48.52], [1.97, 9.03, 48.72], [1.44, 0.98, 47.94], [5.1, 0.98, 47.7], [2.34, 0.98, 46.18], [4.24, 0.99, 45.96], [4.83, 9.04, 45.14], [1.47, 9.04, 45.08], [4.24, 9.04, 43.06], [2.02, 9.03, 42.99], [1.46, 0.98, 42.11], [5.12, 0.99, 41.96], [2.33, 0.99, 40.43], [4.25, 0.98, 40.28], [4.81, 9.03, 39.4], [1.45, 9.04, 39.33], [4.24, 9.04, 37.32], [2.02, 9.03, 37.24], [1.46, 0.98, 36.37], [5.12, 0.99, 36.21], [2.33, 0.99, 34.69], [4.25, 0.98, 34.53], [4.81, 9.03, 33.66], [1.45, 9.04, 33.59], [4.24, 9.04, 31.57], [2.03, 9.02, 31.5], [1.46, 0.98, 30.66], [5.13, 0.97, 30.47], [2.33, 0.96, 28.97], [4.25, 0.96, 28.74], [4.71, 8.99, 27.92], [1.22, 9.1, 27.95], [4.0, 2.6, 48.52], [1.97, 2.59, 48.72], [1.44, 4.2, 47.94], [5.1, 4.21, 47.7], [2.34, 4.21, 46.18], [4.24, 4.21, 45.96], [4.83, 2.6, 45.14], [1.47, 2.59, 45.08], [4.24, 2.6, 43.06], [2.02, 2.59, 42.99], [1.46, 4.2, 42.11], [5.12, 4.21, 41.96], [2.33, 4.21, 40.43], [4.25, 4.2, 40.28], [4.81, 2.59, 39.4], [1.45, 2.6, 39.33], [4.24, 2.6, 37.32], [2.02, 2.59, 37.24], [1.46, 4.2, 36.37], [5.12, 4.21, 36.21], [2.33, 4.21, 34.69], [4.25, 4.2, 34.53], [4.81, 2.59, 33.66], [1.45, 2.6, 33.59], [4.25, 2.58, 31.56], [2.03, 2.61, 31.5], [1.45, 4.23, 30.65], [5.13, 4.22, 30.51], [2.33, 4.25, 28.94], [4.26, 4.23, 28.8], [4.85, 2.61, 27.99], [1.42, 2.59, 28.02]], "largest_force_eV_per_A": 0.042}, "notes_on_the_results": {"warnings": ["The joined cell has rearranged, moving an atom of O in Sr₃V₂O₈ by 1.2 Å, and another search could end elsewhere."]}, "run_times": ["structure search with the learned potential PET-MAD and D3 (174 atoms): 655 s on 16 vCPUs (AMD EPYC).", "r²SCAN+rVV10 potentials and edges of a bulk crystal in our DFT code, 2 runs (8 to 13 atoms): 5 to 11 s each on 16 vCPUs (AMD EPYC).", "HSE06 band edges of a bulk crystal in our DFT code, 2 runs (8 to 13 atoms): 9 to 22 s each on 16 vCPUs (AMD EPYC).", "r²SCAN+rVV10 relaxation of a slab in our DFT code, 3 runs (78 to 174 atoms): 71 to 510 s each on 16 vCPUs (AMD EPYC).", "r²SCAN+rVV10 single point of a slab in our DFT code, 3 runs (78 to 174 atoms): 27 to 153 s each on 16 vCPUs (AMD EPYC)."]}